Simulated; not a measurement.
{"series": "Pairs of an interstitial N with a defect on a site of C in 4H-SiC, at the charge +1", "what_changes": "the partner", "about": "These values are gathered from the members' own records, and the series may have further members that aren't given here. A pair of members is compared in the methods that have both. The methods disagree on it if two put it in opposite orders, each by more than any stated margin, and it's otherwise too close to tell if one is within that margin. Signs are counted likewise. A percentage is null where the mean size is within the margin. Agreement between methods doesn't show that they're right.", "quantities": [{"quantity": "the relaxation volume with the Fermi level tied to the conduction band's edge, in Å³", "methods_and_checks": ["Plane-wave PAW DFT, from supercells' stresses, with each method on its own lattice. Against measurements, and as a share of their mean size, HSE06 missed the volumes of 12 dopants in Si, Ge, GaAs and diamond by 20% on average, the pressure shifts of 16 levels in Si, Ge, GaAs and InP by 19%, and the traceless dipoles of 6 defects in Si and diamond by 26%, with every clear sign right. Most of those levels' shifts are largely the band's own. No other host was checked, and so no oxide or nitride."], "members": [{"member": "N on a site of C", "HSE06": 8.5, "DD-r²SCAN": 8.6, "r²SCAN": 8.8}, {"member": "P on a site of C", "note": "At the charge +2 the two parts aren't bonded to each other, but lie on opposite sides of one Si. At the charge +1 the two parts aren't bonded to each other, but lie on opposite sides of one Si. At the charge 0 the two parts aren't bonded to each other, but lie on opposite sides of one Si.", "HSE06": 21.7, "DD-r²SCAN": 21.9, "r²SCAN": 22.2}, {"member": "S on a site of C", "note": "At the charge +1 the two parts aren't bonded to each other, but lie on opposite sides of one Si.", "HSE06": 20.3, "DD-r²SCAN": 20.5, "r²SCAN": 20.8}, {"member": "Si on a site of C", "note": "At the charge -1 the two parts aren't bonded to each other, but lie on opposite sides of one Si.", "HSE06": 18.1, "DD-r²SCAN": 18.6, "r²SCAN": 18.8}], "agreement": {"margin": 0.7, "all methods": {"on_each_member's_sign": {"agree": 4, "disagree": 0}, "on_each_pair's_order": {"agree": 6, "disagree": 0}}, "DD-r²SCAN against HSE06": {"on_each_member's_sign": {"agree": 4, "disagree": 0}, "on_each_pair's_order": {"agree": 6, "disagree": 0}, "mean_difference": 0.25, "mean_absolute_difference_as_percent_of_the_mean_size": 1.5, "mean_absolute_difference_in_changes_between_members_as_percent_of_their_mean_size": 2.9}, "r²SCAN against HSE06": {"on_each_member's_sign": {"agree": 4, "disagree": 0}, "on_each_pair's_order": {"agree": 6, "disagree": 0}, "mean_difference": 0.5, "mean_absolute_difference_as_percent_of_the_mean_size": 2.9, "mean_absolute_difference_in_changes_between_members_as_percent_of_their_mean_size": 2.9}}}]}